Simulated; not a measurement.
{"series": "Core-level shifts of Hf in hexagonal La₂O₃", "what_changes": "its site, its partner and the charge", "about": "These values are gathered from the members' own records, and the series may have further members that aren't given here. A pair of members is compared in the methods that have both. The methods disagree on it if two put it in opposite orders, each by more than any stated margin, and it's otherwise too close to tell if one is within that margin. Signs are counted likewise. A percentage is null where the mean size is within the margin. Agreement between methods doesn't show that they're right.", "quantities": [{"quantity": "its Hf 4f shift, against the line of Hf_La(+1) in the same crystal, in eV", "methods_and_checks": ["Each is a ΔSCF shift in VASP, with a whole core hole, on r²SCAN's structure in a cell of 120 sites, and is positive for a higher binding energy. A small v is a vacancy. This method missed its lab check: r²SCAN's shifts of hosts' atoms were a mean 56% off those measured for the same bonds at surfaces, at interfaces and in films, mostly too large at charged defects and too small at neutral ones, and its shifts of guests were 89% off. That of Si–H in silicon had the wrong sign, and no metal's line was checked. In our tests on a few gas molecules, this PAW file for Hf, with its frozen core, made Hf 4f shifts from the HfO₂ molecule's line about 0.3 eV (19%) larger than all-electron ΔSCF's in PySCF."], "members": [{"member": "Al_La–Hf_La(+1)", "note": "The Hf has 6 O at 2.10 to 2.19 Å.", "r²SCAN": 0.02, "HSE06": 0.03, "PBEsol": 0.01}, {"member": "Al_La–Hf_La(-1)", "note": "The Hf has 5 O at 2.04 to 2.34 Å and 1 Al at 3.14 Å.", "r²SCAN": -1.37, "HSE06": -1.52, "PBEsol": -1.08}, {"member": "F_O–Hf_La(+2)", "note": "The Hf has 6 O at 2.04 to 2.20 Å. The site of O that holds F is of kind 1 of 2, which has 6 La at 2.73 Å in the perfect crystal.", "r²SCAN": 0.15, "HSE06": 0.15, "PBEsol": 0.16}, {"member": "Ge_La–Hf_La(+2)", "note": "The Hf has 6 O at 2.09 to 2.17 Å.", "r²SCAN": 0.14, "HSE06": 0.15, "PBEsol": 0.13}, {"member": "Hf_La–H_i(+2)", "note": "The Hf has 5 O at 2.01 to 2.12 Å and 1 H at 2.51 Å. The empty site of O is of kind 2 of 2, which has 4 La at 2.37 to 2.45 Å in the perfect crystal.", "r²SCAN": -0.01, "HSE06": 0.0, "PBEsol": 0.01}, {"member": "Hf_La–H_i(0)", "note": "The Hf has 6 O at 2.09 to 2.18 Å. The empty site of O is of kind 2 of 2, which has 4 La at 2.37 to 2.45 Å in the perfect crystal.", "r²SCAN": -0.12, "HSE06": -0.13, "PBEsol": -0.12}, {"member": "Hf_La–Hf_La(+2)", "note": "The Hf has 6 O at 2.07 to 2.22 Å. The empty site of O is of kind 2 of 2, which has 4 La at 2.37 to 2.45 Å in the perfect crystal. The empty site of O is of kind 2 of 2, which has 4 La at 2.37 to 2.45 Å in the perfect crystal.", "r²SCAN": 0.09, "HSE06": 0.1, "PBEsol": 0.09}, {"member": "Hf_La–Hf_La(0), its first Hf", "note": "The Hf has 6 O at 2.10 to 2.16 Å. The empty site of O is of kind 2 of 2, which has 4 La at 2.37 to 2.45 Å in the perfect crystal.", "r²SCAN": -0.47, "HSE06": -0.45, "PBEsol": -0.44}, {"member": "Hf_La–Hf_La(0), its second Hf", "note": "The Hf has 5 O at 2.06 to 2.13 Å. The empty site of O is of kind 2 of 2, which has 4 La at 2.37 to 2.45 Å in the perfect crystal.", "r²SCAN": -1.13, "HSE06": -1.25, "PBEsol": -0.94}, {"member": "Hf_La–N_O(-2)", "note": "The Hf has 1 N at 2.02 Å and 4 O at 2.07 to 2.23 Å. The site of O that holds N is of kind 2 of 2, which has 4 La at 2.37 to 2.45 Å in the perfect crystal.", "r²SCAN": -1.36, "HSE06": -1.43, "PBEsol": -1.22}, {"member": "Hf_La–N_O(0)", "note": "The Hf has 1 N at 1.96 Å and 3 O at 2.02 Å. The site of O that holds N is of kind 2 of 2, which has 4 La at 2.37 to 2.45 Å in the perfect crystal.", "r²SCAN": -0.7, "HSE06": -0.71, "PBEsol": -0.63}, {"member": "Hf_La–O_i(+1)", "note": "The Hf has 6 O at 2.06 to 2.24 Å. The site of O that holds O and O is of kind 1 of 2, which has 6 La at 2.73 Å in the perfect crystal.", "r²SCAN": 0.08, "HSE06": 0.08, "PBEsol": 0.08}, {"member": "Hf_La–O_i(-1)", "note": "The Hf has 5 O at 1.95 to 2.20 Å.", "r²SCAN": -0.73, "HSE06": -0.76, "PBEsol": -0.68}, {"member": "Hf_La–Si_La(+2)", "note": "The Hf has 6 O at 2.08 to 2.18 Å.", "r²SCAN": 0.14, "HSE06": 0.15, "PBEsol": 0.13}, {"member": "Hf_La–Sr_La(-2)", "note": "The Hf has 6 O at 2.08 to 2.18 Å. The empty site of O is of kind 2 of 2, which has 4 La at 2.37 to 2.45 Å in the perfect crystal. With the hole the lowest empty level lies only 0.20 eV in PBEsol above the highest filled one, at this k-point. So some charge may have fallen towards that hole, or another final state may lie close by, and this shift is less sure.", "r²SCAN": -0.69, "HSE06": -0.68, "PBEsol": -0.64}, {"member": "Hf_La–Sr_La(0)", "note": "The Hf has 6 O at 2.08 to 2.20 Å. The empty site of O is of kind 2 of 2, which has 4 La at 2.37 to 2.45 Å in the perfect crystal.", "r²SCAN": -0.14, "HSE06": -0.14, "PBEsol": -0.13}, {"member": "Hf_La–Y_La(+1)", "note": "The Hf has 6 O at 2.10 to 2.17 Å. The empty site of O is of kind 2 of 2, which has 4 La at 2.37 to 2.45 Å in the perfect crystal.", "r²SCAN": -0.03, "HSE06": -0.04, "PBEsol": -0.03}, {"member": "Hf_La–Zr_La(+2)", "note": "The Hf has 6 O at 2.11 to 2.16 Å. The empty site of O is of kind 2 of 2, which has 4 La at 2.37 to 2.45 Å in the perfect crystal.", "r²SCAN": 0.12, "HSE06": 0.12, "PBEsol": 0.11}, {"member": "Hf_La–Zr_La(0)", "note": "The Hf has 6 O at 2.08 to 2.17 Å. The empty site of O is of kind 2 of 2, which has 4 La at 2.37 to 2.45 Å in the perfect crystal.", "r²SCAN": -0.46, "HSE06": -0.45, "PBEsol": -0.43}, {"member": "Hf_La–v_La(-2)", "note": "The Hf has 6 O at 2.05 to 2.26 Å. The empty site of O is of kind 2 of 2, which has 4 La at 2.37 to 2.45 Å in the perfect crystal.", "r²SCAN": -0.44, "HSE06": -0.47, "PBEsol": -0.44}, {"member": "Hf_La–v_La(0)", "note": "The Hf has 6 O at 2.04 to 2.23 Å. The empty site of O is of kind 2 of 2, which has 4 La at 2.37 to 2.45 Å in the perfect crystal.", "r²SCAN": -0.15, "HSE06": -0.15, "PBEsol": -0.14}, {"member": "Hf_La–v_O(+1)", "note": "The Hf has 5 O at 2.04 to 2.20 Å. The empty site of O is of kind 1 of 2, which has 6 La at 2.73 Å in the perfect crystal. With the hole the far atoms feel only part of the charge that they do of a hole in the perfect crystal (73% in r²SCAN and 75% in PBEsol). So some charge may have fallen towards that hole, or another final state may lie close by, and this shift is less sure.", "r²SCAN": -0.53, "HSE06": -0.52, "PBEsol": -0.4}, {"member": "Hf_La–v_O(+3)", "note": "The Hf has 6 O at 2.12 to 2.16 Å. The empty site of O is of kind 2 of 2, which has 4 La at 2.37 to 2.45 Å in the perfect crystal.", "r²SCAN": 0.07, "HSE06": 0.07, "PBEsol": 0.06}], "agreement": {"margin": 0.1, "all methods": {"on_each_member's_sign": {"agree": 17, "disagree": 0, "too_close_to_tell": 6}, "on_each_pair's_order": {"agree": 205, "disagree": 0, "too_close_to_tell": 48}}, "HSE06 against r²SCAN": {"on_each_member's_sign": {"agree": 17, "disagree": 0, "too_close_to_tell": 6}, "on_each_pair's_order": {"agree": 206, "disagree": 0, "too_close_to_tell": 47}, "mean_difference": -0.0143, "mean_absolute_difference_as_percent_of_the_mean_size": 5.8, "mean_absolute_difference_in_changes_between_members_as_percent_of_their_mean_size": 7.2}, "PBEsol against r²SCAN": {"on_each_member's_sign": {"agree": 17, "disagree": 0, "too_close_to_tell": 6}, "on_each_pair's_order": {"agree": 205, "disagree": 0, "too_close_to_tell": 48}, "mean_difference": 0.0426, "mean_absolute_difference_as_percent_of_the_mean_size": 11.8, "mean_absolute_difference_in_changes_between_members_as_percent_of_their_mean_size": 13.6}}}]}